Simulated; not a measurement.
{"property": "segregation of a dopant, solute or vacancy to a planar fault", "host": "BN", "host_structure": "zinc-blende", "fault": "intrinsic stacking fault on (1 1 1)", "guest": "Ti on a site of B, at a charge of +1", "series": ["Guests on sites of B at the intrinsic stacking fault on (1 1 1) in zinc-blende BN"], "definition": "A segregation energy is that of the cell with the guest at a site, less that with it at the reference, 10.7 Å from the fault's middle. A negative one means that the fault binds the guest. The cell has a uniform background of opposite charge, and no free carriers. The record is for this charge alone, which needn't be the stable one. The fault is polar: in r²SCAN an electron's potential energy steps by +0.083 eV across it, as the height rises towards the cation face. So a positive guest lies 0.083 eV higher anywhere below the fault, until free carriers screen the step. Its energies are shifted to count from the crystal on the other side, with the repeated cell's own field taken out. Every method takes r²SCAN's step, so they agree more than they otherwise would.", "method": "r²SCAN, with plane waves and PAW, in a fixed periodic cell of 264 sites, in which the faults lie 23 Å apart and the guest 8.8 Å from its images. The learned potential PET-MAD, which knows no charge, relaxed 24 starts, with the guest or its neighbours pushed off each site. r²SCAN relaxed every atom, from each ideal site, shaken and without symmetry. The plane waves faded out smoothly about a cutoff of 510 eV, with Gaussian smearing of 0.01 eV, and energies are taken to zero width. The k-mesh was 3×3×1, shifted off Γ. The DFT code's search for lower electronic states ran on each final structure, and included magnetic ones. HSE06 and PBEsol repeated the main sites as single points on r²SCAN's structures, at 480 and 480 eV. The structures were scaled by 0.999 for PBEsol, which brings the pure host to that functional's own volume. There is no spin–orbit coupling, and no vibration or temperature. Neighbours are listed out to 1.91 Å, or to 1.22 times the nearest one's distance if that is more.", "known_errors": "No segregation energy has been checked against a measurement. Wider or longer cells moved ten guests' energies by 0.003 eV (3%) on average, and at most by 0.019. A search with about three times the starts, and harder shakes, changed one of 32 cases drawn at random by over 0.01 eV: an interstitial H, by 0.08. None of those guests had a lone pair.", "segregation_energy_on_the_site_nearest_the_fault's_middle_eV": {"r2SCAN": -0.468, "HSE06": -0.453, "PBEsol": -0.423}, "agreement": "The methods agree on the sign. They span 0.045, or 10% of their mean size.", "sites": [{"height_ang": 0.26, "segregation_energy_eV": {"r2SCAN": -0.468, "HSE06": -0.453, "PBEsol": -0.423}, "r2SCAN": {"without_the_guest": {"stacking": "hexagonal", "neighbours_ang": "3 N at 1.566, 1 N at 1.574", "bader_charge_e": 2.26}, "neighbours_ang": "3 N at 1.815, 1 N at 1.837", "move_off_the_site_ang": 0.07, "bader_charge_e": 2.01, "gap_on_a_mesh_that_misses_the_band_edges_eV": 2.48}}, {"height_ang": -1.84, "segregation_energy_eV": {"r2SCAN": -0.006, "HSE06": 0.001, "PBEsol": 0.009}, "r2SCAN": {"without_the_guest": {"stacking": "hexagonal", "neighbours_ang": "3 N at 1.564, 1 N at 1.575", "bader_charge_e": 2.26}, "neighbours_ang": "1 N at 1.799, 3 N at 1.813", "move_off_the_site_ang": 0.03, "bader_charge_e": 1.99, "gap_on_a_mesh_that_misses_the_band_edges_eV": 2.54}}, {"height_ang": 2.36, "segregation_energy_eV": {"r2SCAN": -0.424}, "r2SCAN": {"without_the_guest": {"stacking": "cubic", "neighbours_ang": "4 N at 1.564", "bader_charge_e": 2.27}, "neighbours_ang": "3 N at 1.810, 1 N at 1.844", "move_off_the_site_ang": 0.09, "bader_charge_e": 2.0, "gap_on_a_mesh_that_misses_the_band_edges_eV": 2.54}}, {"height_ang": -3.93, "segregation_energy_eV": {"r2SCAN": 0.113}, "r2SCAN": {"without_the_guest": {"stacking": "cubic", "neighbours_ang": "4 N at 1.563", "bader_charge_e": 2.26}, "neighbours_ang": "4 N at 1.807", "move_off_the_site_ang": 0.01, "bader_charge_e": 1.98, "gap_on_a_mesh_that_misses_the_band_edges_eV": 2.54}}, {"height_ang": -10.18, "segregation_energy_eV": {"r2SCAN": 0.083}, "r2SCAN": {"without_the_guest": {"stacking": "cubic", "neighbours_ang": "4 N at 1.563", "bader_charge_e": 2.26}, "neighbours_ang": "4 N at 1.808", "move_off_the_site_ang": 0.02, "bader_charge_e": 1.98, "gap_on_a_mesh_that_misses_the_band_edges_eV": 2.48}}, {"height_ang": 10.7, "role": "the reference", "stands_at_eV": 0.0, "r2SCAN": {"without_the_guest": {"stacking": "cubic", "neighbours_ang": "4 N at 1.563", "bader_charge_e": 2.26}, "neighbours_ang": "4 N at 1.808", "move_off_the_site_ang": 0.02, "bader_charge_e": 1.98, "gap_on_a_mesh_that_misses_the_band_edges_eV": 2.5}}], "clean_fault_r2SCAN": {"energy_mJ_per_m2": 208, "expansion_along_the_normal_ang": 0.037, "volume_for_each_site_ang3": 5.89}, "perfect_crystal_r2SCAN": {"space_group": "F-43m (216)", "unstrained_cell_to_which_the_indices_refer": {"a_ang": 3.61, "b_ang": 3.61, "c_ang": 3.61, "alpha": 90.0, "beta": 90.0, "gamma": 90.0}, "bulk_modulus_at_fixed_shape_and_sites_GPa": 391, "unstrained_gap_eV": 5.0}, "structures_r2SCAN": {"about": "The atoms are those nearest the guest, in Å from it, with z along the fault's normal.", "cell_ang": [[7.657, -4.421, 0.0], [0.0, 8.842, 0.0], [0.0, 0.0, 22.962]], "at_a_height_of_0.26_ang": ["Ti 0.000 0.000 0.000", "N -1.500 -0.866 -0.540", "N 0.000 1.733 -0.540", "N 1.500 -0.866 -0.540", "N 0.000 0.000 1.837", "N 0.000 0.000 -2.503", "B -1.340 -0.773 -2.081", "B 0.000 1.547 -2.081", "B 1.340 -0.773 -2.081", "B 1.300 2.283 0.071", "B 2.627 -0.015 0.071", "B -1.327 -2.267 0.071", "B 1.327 -2.267 0.071", "B -2.627 -0.015 0.071", "B -1.300 2.283 0.071", "B -1.305 -0.753 2.228", "B 0.000 1.507 2.227", "B 1.305 -0.753 2.228"], "at_the_reference": ["Ti 0.000 0.000 0.000", "N 0.000 0.000 1.807", "N 1.471 0.849 -0.622", "N 0.000 -1.699 -0.622", "N -1.471 0.849 -0.622", "B 1.317 2.263 -0.018", "B 2.619 0.009 -0.018", "B -1.302 -2.273 -0.018", "B 1.302 -2.273 -0.018", "B -2.619 0.009 -0.018", "B -1.317 2.263 -0.018", "B -1.307 -0.755 2.149", "B 1.307 -0.755 2.149", "B 0.000 1.509 2.149", "B 1.316 0.760 -2.165", "B 0.000 -1.520 -2.165", "B -1.316 0.760 -2.165"]}, "run_times": ["r²SCAN relaxation of the perfect crystal, in the DFT code (2 atoms): 6 s on 8 vCPUs (AMD EPYC).", "r²SCAN relaxation of a fault, with single points of it and of the perfect crystal, in the DFT code, 2 runs (22 to 46 atoms): 34 to 106 s each on 16 vCPUs (AMD EPYC).", "a search of a guest's sites and forms on the learned potential PET-MAD (264 atoms): 258 s on 16 vCPUs (Intel Xeon).", "r²SCAN runs of the wide cell without a guest, in the DFT code, 2 runs (264 atoms): 14 to 66 s each on 16 vCPUs (AMD EPYC).", "r²SCAN relaxation and single point of a guest at one site, in the DFT code, 6 runs (264 atoms): 491 to 1,310 s each on 16 vCPUs (AMD EPYC, Intel Xeon).", "HSE06 single points on r²SCAN's structures, in the DFT code (264 atoms): 62 s on one H100.", "PBEsol search for the perfect crystal's volume, in the DFT code (2 atoms): 4 s on 8 vCPUs (AMD EPYC).", "PBEsol single points on r²SCAN's structures, in the DFT code, 3 runs (264 atoms): 63 to 337 s each on 16 vCPUs (AMD EPYC, Intel Xeon)."]}